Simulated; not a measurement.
{"series": "A free film of wurtzite (P6₃mc) GaN with (10-10) faces, 6 layers of cations thick, in a 2×1 cell, at its crystal's own lattice, with n × (HF taken up) on each face of the cell", "what_changes": "the number n", "about": "These values are gathered from the members' own records, and the series may have further members that aren't given here. A pair of members is compared in the methods that have both. The methods disagree on it if two put it in opposite orders, each by more than any stated margin, and it's otherwise too close to tell if one is within that margin. Signs are counted likewise. A percentage is null where the mean size is within the margin. Agreement between methods doesn't show that they're right.", "quantities": [{"quantity": "the mean surface energy of its two faces, against free HF at 0 K, in J/m²", "methods_and_checks": ["Single points, in VASP unless another code is named, on r²SCAN+rVV10 structures that the learned potential PET-MAD searched, at 0 K with static nuclei. One-shot HSE06 is HSE06's energy and levels on r²SCAN+rVV10's orbitals, without self-consistency. It hasn't been checked against measurements. A search with twice the effort, from another seed, found a lower form, by over 0.02 J/m², in 3 of 34 films with an ending or moved ions that keep their phase. The largest gain was 0.09 J/m², or 8% of their mean surface energy. The records give the forms so found, but a film with no such start may have missed as much."], "members": [{"member": "n = 2", "r²SCAN+rVV10": -0.661, "r²SCAN": -0.795, "PBEsol": -0.702, "LDA": -0.821, "one-shot HSE06": -0.739}, {"member": "n = 3", "note": "Some of its molecules are on no cation, and its levels depend on how those are turned, so they aren't compared.", "r²SCAN+rVV10": -0.968, "r²SCAN": -1.056, "PBEsol": -0.955, "LDA": -1.208, "one-shot HSE06": -0.939}], "agreement": {"margin": 0.02, "all methods": {"on_each_member's_sign": {"agree": 2, "disagree": 0}, "on_each_pair's_order": {"agree": 1, "disagree": 0}}, "r²SCAN against r²SCAN+rVV10": {"on_each_member's_sign": {"agree": 2, "disagree": 0}, "on_each_pair's_order": {"agree": 1, "disagree": 0}, "mean_difference": -0.111, "mean_absolute_difference_as_percent_of_the_mean_size": 13.6, "mean_absolute_difference_in_changes_between_members_as_percent_of_their_mean_size": 15.0}, "PBEsol against r²SCAN+rVV10": {"on_each_member's_sign": {"agree": 2, "disagree": 0}, "on_each_pair's_order": {"agree": 1, "disagree": 0}, "mean_difference": -0.014, "mean_absolute_difference_as_percent_of_the_mean_size": 3.3, "mean_absolute_difference_in_changes_between_members_as_percent_of_their_mean_size": 17.6}, "LDA against r²SCAN+rVV10": {"on_each_member's_sign": {"agree": 2, "disagree": 0}, "on_each_pair's_order": {"agree": 1, "disagree": 0}, "mean_difference": -0.2, "mean_absolute_difference_as_percent_of_the_mean_size": 24.6, "mean_absolute_difference_in_changes_between_members_as_percent_of_their_mean_size": 26.1}, "one-shot HSE06 against r²SCAN+rVV10": {"on_each_member's_sign": {"agree": 2, "disagree": 0}, "on_each_pair's_order": {"agree": 1, "disagree": 0}, "mean_difference": -0.0245, "mean_absolute_difference_as_percent_of_the_mean_size": 6.6, "mean_absolute_difference_in_changes_between_members_as_percent_of_their_mean_size": 34.9}}}, {"quantity": "the film's energy over the compound's usual crystal, against free HF at 0 K, in meV per cation", "methods_and_checks": ["Single points, in VASP unless another code is named, on r²SCAN+rVV10 structures that the learned potential PET-MAD searched, at 0 K with static nuclei. One-shot HSE06 is HSE06's energy and levels on r²SCAN+rVV10's orbitals, without self-consistency. It hasn't been checked against measurements. A search with twice the effort, from another seed, found a lower form, by over 0.02 J/m², in 3 of 34 films with an ending or moved ions that keep their phase. The largest gain was 0.09 J/m², or 8% of their mean surface energy. The records give the forms so found, but a film with no such start may have missed as much."], "members": [{"member": "n = 2", "r²SCAN+rVV10": -113.6, "r²SCAN": -136.7, "PBEsol": -120.6, "LDA": -141.1, "one-shot HSE06": -127.1}, {"member": "n = 3", "note": "Some of its molecules are on no cation, and its levels depend on how those are turned, so they aren't compared.", "r²SCAN+rVV10": -166.4, "r²SCAN": -181.6, "PBEsol": -164.2, "LDA": -207.7, "one-shot HSE06": -161.4}], "agreement": {"margin": 3.0, "all methods": {"on_each_member's_sign": {"agree": 2, "disagree": 0}, "on_each_pair's_order": {"agree": 1, "disagree": 0}}, "r²SCAN against r²SCAN+rVV10": {"on_each_member's_sign": {"agree": 2, "disagree": 0}, "on_each_pair's_order": {"agree": 1, "disagree": 0}, "mean_difference": -19.1, "mean_absolute_difference_as_percent_of_the_mean_size": 13.7, "mean_absolute_difference_in_changes_between_members_as_percent_of_their_mean_size": 15.0}, "PBEsol against r²SCAN+rVV10": {"on_each_member's_sign": {"agree": 2, "disagree": 0}, "on_each_pair's_order": {"agree": 1, "disagree": 0}, "mean_difference": -2.4, "mean_absolute_difference_as_percent_of_the_mean_size": 3.3, "mean_absolute_difference_in_changes_between_members_as_percent_of_their_mean_size": 17.4}, "LDA against r²SCAN+rVV10": {"on_each_member's_sign": {"agree": 2, "disagree": 0}, "on_each_pair's_order": {"agree": 1, "disagree": 0}, "mean_difference": -34.4, "mean_absolute_difference_as_percent_of_the_mean_size": 24.6, "mean_absolute_difference_in_changes_between_members_as_percent_of_their_mean_size": 26.1}, "one-shot HSE06 against r²SCAN+rVV10": {"on_each_member's_sign": {"agree": 2, "disagree": 0}, "on_each_pair's_order": {"agree": 1, "disagree": 0}, "mean_difference": -4.25, "mean_absolute_difference_as_percent_of_the_mean_size": 6.6, "mean_absolute_difference_in_changes_between_members_as_percent_of_their_mean_size": 35.0}}}, {"quantity": "the energy of the change from the bare film, against free HF at 0 K, in eV for each (HF taken up)", "methods_and_checks": ["Single points, in VASP unless another code is named, on r²SCAN+rVV10 structures that the learned potential PET-MAD searched, at 0 K with static nuclei. One-shot HSE06 is HSE06's energy and levels on r²SCAN+rVV10's orbitals, without self-consistency. It hasn't been checked against measurements. A search with twice the effort, from another seed, found a lower form, by over 0.02 J/m², in 3 of 34 films with an ending or moved ions that keep their phase. The largest gain was 0.09 J/m², or 8% of their mean surface energy. The records give the forms so found, but a film with no such start may have missed as much."], "members": [{"member": "n = 2", "r²SCAN+rVV10": -2.843, "r²SCAN": -2.754, "PBEsol": -2.55, "LDA": -2.822, "one-shot HSE06": -2.61}, {"member": "n = 3", "note": "Some of its molecules are on no cation, and its levels depend on how those are turned, so they aren't compared.", "r²SCAN+rVV10": -2.106, "r²SCAN": -2.016, "PBEsol": -1.874, "LDA": -2.148, "one-shot HSE06": -1.877}], "agreement": {"margin": 0.03, "all methods": {"on_each_member's_sign": {"agree": 2, "disagree": 0}, "on_each_pair's_order": {"agree": 1, "disagree": 0}}, "r²SCAN against r²SCAN+rVV10": {"on_each_member's_sign": {"agree": 2, "disagree": 0}, "on_each_pair's_order": {"agree": 1, "disagree": 0}, "mean_difference": 0.0895, "mean_absolute_difference_as_percent_of_the_mean_size": 3.6, "mean_absolute_difference_in_changes_between_members_as_percent_of_their_mean_size": 0.1}, "PBEsol against r²SCAN+rVV10": {"on_each_member's_sign": {"agree": 2, "disagree": 0}, "on_each_pair's_order": {"agree": 1, "disagree": 0}, "mean_difference": 0.262, "mean_absolute_difference_as_percent_of_the_mean_size": 10.6, "mean_absolute_difference_in_changes_between_members_as_percent_of_their_mean_size": 8.3}, "LDA against r²SCAN+rVV10": {"on_each_member's_sign": {"agree": 2, "disagree": 0}, "on_each_pair's_order": {"agree": 1, "disagree": 0}, "mean_difference": -0.0105, "mean_absolute_difference_as_percent_of_the_mean_size": 1.3, "mean_absolute_difference_in_changes_between_members_as_percent_of_their_mean_size": 8.5}, "one-shot HSE06 against r²SCAN+rVV10": {"on_each_member's_sign": {"agree": 2, "disagree": 0}, "on_each_pair's_order": {"agree": 1, "disagree": 0}, "mean_difference": 0.231, "mean_absolute_difference_as_percent_of_the_mean_size": 9.3, "mean_absolute_difference_in_changes_between_members_as_percent_of_their_mean_size": 0.5}}}, {"quantity": "the mean surface stress, in N/m", "methods_and_checks": ["Single points, in VASP unless another code is named, on r²SCAN+rVV10 structures that the learned potential PET-MAD searched, at 0 K with static nuclei. One-shot HSE06 is HSE06's energy and levels on r²SCAN+rVV10's orbitals, without self-consistency. It hasn't been checked against measurements. A search with twice the effort, from another seed, found a lower form, by over 0.02 J/m², in 3 of 34 films with an ending or moved ions that keep their phase. The largest gain was 0.09 J/m², or 8% of their mean surface energy. The records give the forms so found, but a film with no such start may have missed as much."], "members": [{"member": "n = 2", "r²SCAN+rVV10": -0.2}, {"member": "n = 3", "note": "Some of its molecules are on no cation, and its levels depend on how those are turned, so they aren't compared.", "r²SCAN+rVV10": -0.71}]}, {"quantity": "the polar shift in the film's middle, as a percentage of the crystal's", "methods_and_checks": ["Single points, in VASP unless another code is named, on r²SCAN+rVV10 structures that the learned potential PET-MAD searched, at 0 K with static nuclei. One-shot HSE06 is HSE06's energy and levels on r²SCAN+rVV10's orbitals, without self-consistency. It hasn't been checked against measurements. A search with twice the effort, from another seed, found a lower form, by over 0.02 J/m², in 3 of 34 films with an ending or moved ions that keep their phase. The largest gain was 0.09 J/m², or 8% of their mean surface energy. The records give the forms so found, but a film with no such start may have missed as much. With hydrogen on the faces, the levels depend on which of several nearly tied arrangements is lowest. In 33 of our first 94 watered films with several forms, those within 0.1 eV of each other differed by over 0.5 eV in the vacuum's step, and by up to 1.9 eV, or 30% of an ionisation energy."], "members": [{"member": "n = 2", "r²SCAN+rVV10": 100.0}, {"member": "n = 3", "note": "Some of its molecules are on no cation, and its levels depend on how those are turned, so they aren't compared.", "r²SCAN+rVV10": 100.0}]}]}